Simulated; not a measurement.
{"formula": "InTa4Te6Se2", "space_group": "Imm2", "property": "effective masses", "method": {"name": "r²SCAN+rVV10 without spin–orbit coupling or phonons, as the bare bands' conductivity masses, averaged over each edge's carriers at 300 K", "program": "The DFT code and BoltzTraP2 26.3.1", "known_error": "We have no test on magnets or on bands as narrow as its holes', whose masses depend strongly on the functional, and whose real carriers often hop as small polarons."}, "notes": ["A carrier's mass is the harmonic mean over directions.", "The distance to the next band is the least at one k-point, among the states within 0.1 eV of the edge.", "A density-of-states mass is that of one band with both spins which would hold as many carriers.", "Spin–orbit coupling on its heavy atoms can change the masses markedly.", "The moments are held in their order, which a real crystal may have lost at 300 K. Another order, even of nearly the same energy, can halve or double a heavy mass.", "Coordinates of k are in the reciprocal axes of the conventional cell.", "The remaining notes are on the crystal's structure and ground state.", "r²SCAN+rVV10 can choose the wrong magnetic order, or give one to a crystal that really has none."], "caution": "Some of these results are doubtful; see the notes after them.", "structure": {"cell": {"a": 7.798, "b": 8.037, "c": 11.073}, "sites": [["In", "2a", 0, 0, 0], ["Ta", "4c", 0.1852, 0, 0.4184], ["Ta", "4d", 0, 0.2093, 0.6088], ["Te", "4c", 0.266, 0, 0.6599], ["Te", "4c", 0.2745, 0, 0.1526], ["Te", "4d", 0, 0.2884, 0.8739], ["Se", "4d", 0, 0.2589, 0.3846]], "relaxed_in": "r²SCAN+rVV10", "starting_structure": "a guess, made by putting other elements into another crystal's structure, and relaxing or resizing it with learned potentials"}, "values": {"electron_mass_mₑ": 1.9, "electron_masses_by_direction_mₑ": {"along a": 1.6, "along b": 1.9, "along c": 2.2}, "electron_density_of_states_mass_mₑ": 2.0, "effective_density_of_conduction_states_at_300_K_per_cm3": 7.2e+19, "conduction_bottom_at": "zone-boundary point k = (0, 0, 1)", "distance_to_the_next_conduction_band_of_its_spin_eV": 0.15, "distance_to_the_conduction_bottom_of_the_other_spin_eV": 0.01, "hole_mass_mₑ": 3.7, "hole_masses_by_direction_mₑ": {"along b": 1.9, "along c": 3.9, "along a": 32}, "hole_density_of_states_mass_mₑ": 4.6, "effective_density_of_valence_states_at_300_K_per_cm3": 2.4e+20, "valence_top_at": "zone-boundary point k = (0.5, 0, 0.5)", "distance_to_the_next_valence_band_of_its_spin_eV": 0.31, "distance_to_the_valence_top_of_the_other_spin_eV": 0.26}, "ground_state": {"method": "r²SCAN+rVV10", "program": "dft", "energy_above_hull_meV_per_atom": 4, "magnetic_order": "ferromagnetic", "kind_of_order_is_decided_in_this_method": false}, "notes_on_the_results": {"notes": ["The gap of these bands, 0.30 eV, is well under HSE06's, 0.70, but HSE06 can overstate the gaps of such compounds, so either may be the nearer.", "The real crystal may be a metal, without these band edges.", "The remaining notes are on the crystal's structure and ground state.", "The magnetic order is undecided, since the lowest states are too close to rank with confidence.", "The gap depends on the order: in r²SCAN+rVV10 and on the same k-points, another state, with opposed spins and no net moment, has a gap that is 0.06 eV wider.", "In r²SCAN+rVV10, a gap as narrow as this crystal's is often half the real one, or less."]}, "run_times": {"this_property": ["r²SCAN+rVV10 single point with band energies, 5 runs (13 atoms, 128 k-points, spin-polarised): from 32 s (bands at 33 k-points) to 2.5 min (bands at 320 k-points) on 16 vCPUs, summing to 7.8 min.", "BoltzTraP2, band interpolation and Boltzmann transport (13 atoms, 9 bands, 452 irreducible k-points): 6 s on 4 vCPUs (AMD EPYC).", "Together these used 2.1 vCPU-hours."]}}